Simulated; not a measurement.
{"formula": "BaPdO3", "space_group": "P6_3cm", "property": "infrared spectrum", "method": {"name": "r²SCAN, from the harmonic vibrations at Γ and the Born charges", "program": "dft", "known_error": "In our tests of r²SCAN on 200 measured infrared and Raman lines of 41 crystals, half of the frequencies were within 1.6% and nine in ten within 7%, soft ones worst, but no intensity was compared with a measurement."}, "notes": ["By symmetry, the optical modes are 15E2, seen in Raman spectra alone; 8A1 + 14E1, seen in both Raman and infrared spectra; and 6A2 + 6B1 + 9B2, seen in neither.", "Only a few kinds of bond are examined in naming a mode's motion, so it may also stretch others.", "The lines are at their harmonic, transverse frequencies. Stability away from Γ wasn't calculated. Intensities are areas, averaged over directions and for a mole of the formula as it's written. A relative one has the largest as 100, and is null where symmetry forbids the line. Brackets give the direction of the field that is absorbed. Only the main shares of the kinetic energy are given.", "The remaining notes are on the crystal's structure and ground state.", "In our tests on compounds of Rh, Ir, Pd, Pt or Au with oxygen or a halogen, the gap in r²SCAN was typically 30 to 50% narrower than HSE06's, which may itself be too wide."], "values": {"infrared_active_lines": 22, "strongest_line_cm-1": 459, "its_intensity_km_per_mol": 1583, "total_intensity_km_per_mol": 2825, "highest_polar_longitudinal_frequency_cm-1": 617, "lines": [{"frequency_cm-1": 45, "symmetry": "B1", "relative_intensity": null, "raman_active": false, "kinetic_energy": "Pd 69%, O 29%"}, {"frequency_cm-1": 68, "symmetry": "A1 (∥ c)", "relative_intensity": 0, "raman_active": true, "kinetic_energy": "Pd 69%, O 26%"}, {"frequency_cm-1": 71, "symmetry": "E1 (⊥ c)", "relative_intensity": 0, "raman_active": true, "kinetic_energy": "Ba 97%"}, {"frequency_cm-1": 71, "symmetry": "E2", "relative_intensity": null, "raman_active": true, "kinetic_energy": "Ba 99%"}, {"frequency_cm-1": 72, "symmetry": "B2", "relative_intensity": null, "raman_active": false, "kinetic_energy": "Ba 98%"}, {"frequency_cm-1": 74, "symmetry": "A1 (∥ c)", "relative_intensity": 4, "raman_active": true, "kinetic_energy": "Ba 52%, Pd 35%"}, {"frequency_cm-1": 83, "symmetry": "A2", "relative_intensity": null, "raman_active": false, "kinetic_energy": "Ba 96%"}, {"frequency_cm-1": 88, "symmetry": "E1 (⊥ c)", "relative_intensity": 0, "raman_active": true, "kinetic_energy": "Ba 61%, Pd 30%"}, {"frequency_cm-1": 88, "symmetry": "E2", "relative_intensity": null, "raman_active": true, "kinetic_energy": "Ba 67%, Pd 25%"}, {"frequency_cm-1": 100, "symmetry": "B2", "relative_intensity": null, "raman_active": false, "kinetic_energy": "Ba 99%"}, {"frequency_cm-1": 110, "symmetry": "E2", "relative_intensity": null, "raman_active": true, "kinetic_energy": "Ba 99%"}, {"frequency_cm-1": 121, "symmetry": "E1 (⊥ c)", "relative_intensity": 0, "raman_active": true, "kinetic_energy": "Pd 44%, Ba 38%, O 18%"}, {"frequency_cm-1": 124, "symmetry": "E1 (⊥ c)", "relative_intensity": 16, "raman_active": true, "kinetic_energy": "Ba 56%, Pd 31%"}, {"frequency_cm-1": 125, "symmetry": "E2", "relative_intensity": null, "raman_active": true, "kinetic_energy": "Pd 48%, Ba 34%, O 19%"}, {"frequency_cm-1": 128, "symmetry": "A2", "relative_intensity": null, "raman_active": false, "kinetic_energy": "O 100%"}, {"frequency_cm-1": 146, "symmetry": "A2", "relative_intensity": null, "raman_active": false, "kinetic_energy": "O 96%"}, {"frequency_cm-1": 147, "symmetry": "B1", "relative_intensity": null, "raman_active": false, "kinetic_energy": "Ba 98%"}, {"frequency_cm-1": 147, "symmetry": "A1 (∥ c)", "relative_intensity": 0, "raman_active": true, "kinetic_energy": "Ba 96%"}, {"frequency_cm-1": 159, "symmetry": "B2", "relative_intensity": null, "raman_active": false, "kinetic_energy": "O 98%"}, {"frequency_cm-1": 214, "symmetry": "E2", "relative_intensity": null, "raman_active": true, "kinetic_energy": "Pd 81%, O 19%"}, {"frequency_cm-1": 219, "symmetry": "E1 (⊥ c)", "relative_intensity": 0, "raman_active": true, "kinetic_energy": "Pd 82%, O 17%"}, {"frequency_cm-1": 220, "symmetry": "E2", "relative_intensity": null, "raman_active": true, "kinetic_energy": "Pd 84%, O 16%"}, {"frequency_cm-1": 289, "symmetry": "E2", "relative_intensity": null, "raman_active": true, "kinetic_energy": "O 99%"}, {"frequency_cm-1": 297, "symmetry": "B1", "relative_intensity": null, "raman_active": false, "kinetic_energy": "O 100%"}, {"frequency_cm-1": 302, "symmetry": "E2", "relative_intensity": null, "raman_active": true, "kinetic_energy": "O 99%"}, {"frequency_cm-1": 305, "symmetry": "E1 (⊥ c)", "relative_intensity": 0, "raman_active": true, "kinetic_energy": "O 99%"}, {"frequency_cm-1": 312, "symmetry": "B1", "relative_intensity": null, "raman_active": false, "kinetic_energy": "O 100%"}, {"frequency_cm-1": 314, "symmetry": "A1 (∥ c)", "relative_intensity": 0, "raman_active": true, "kinetic_energy": "O 100%"}, {"frequency_cm-1": 381, "symmetry": "E1 (⊥ c)", "relative_intensity": 4, "raman_active": true, "kinetic_energy": "O 91%"}, {"frequency_cm-1": 390, "symmetry": "E2", "relative_intensity": null, "raman_active": true, "kinetic_energy": "O 93%"}, {"frequency_cm-1": 393, "symmetry": "A2", "relative_intensity": null, "raman_active": false, "kinetic_energy": "Pd 79%, O 21%"}, {"frequency_cm-1": 393, "symmetry": "B2", "relative_intensity": null, "raman_active": false, "kinetic_energy": "Pd 79%, O 21%"}, {"frequency_cm-1": 393, "symmetry": "E1 (⊥ c)", "relative_intensity": 0, "raman_active": true, "kinetic_energy": "O 93%"}, {"frequency_cm-1": 396, "symmetry": "B2", "relative_intensity": null, "raman_active": false, "kinetic_energy": "Pd 82%, O 18%"}, {"frequency_cm-1": 429, "symmetry": "E2", "relative_intensity": null, "raman_active": true, "kinetic_energy": "O 82%, Pd 18%", "motion": "stretches Pd–O"}, {"frequency_cm-1": 434, "symmetry": "E1 (⊥ c)", "relative_intensity": 0, "raman_active": true, "kinetic_energy": "O 84%, Pd 16%", "motion": "stretches Pd–O"}, {"frequency_cm-1": 440, "symmetry": "E2", "relative_intensity": null, "raman_active": true, "kinetic_energy": "O 85%", "motion": "stretches Pd–O"}, {"frequency_cm-1": 457, "symmetry": "B1", "relative_intensity": null, "raman_active": false, "kinetic_energy": "O 70%, Pd 30%", "motion": "stretches Pd–O"}, {"frequency_cm-1": 459, "symmetry": "A1 (∥ c)", "relative_intensity": 100, "raman_active": true, "kinetic_energy": "O 71%, Pd 29%", "motion": "stretches Pd–O"}, {"frequency_cm-1": 461, "symmetry": "E1 (⊥ c)", "relative_intensity": 1, "raman_active": true, "kinetic_energy": "O 100%", "motion": "stretches Pd–O"}, {"frequency_cm-1": 463, "symmetry": "E2", "relative_intensity": null, "raman_active": true, "kinetic_energy": "O 100%", "motion": "stretches Pd–O"}, {"frequency_cm-1": 467, "symmetry": "E1 (⊥ c)", "relative_intensity": 0, "raman_active": true, "kinetic_energy": "O 100%", "motion": "stretches Pd–O"}, {"frequency_cm-1": 471, "symmetry": "A1 (∥ c)", "relative_intensity": 1, "raman_active": true, "kinetic_energy": "O 73%, Pd 27%", "motion": "stretches Pd–O"}, {"frequency_cm-1": 483, "symmetry": "A2", "relative_intensity": null, "raman_active": false, "kinetic_energy": "O 99%", "motion": "stretches Pd–O"}, {"frequency_cm-1": 486, "symmetry": "B2", "relative_intensity": null, "raman_active": false, "kinetic_energy": "O 99%", "motion": "stretches Pd–O"}, {"frequency_cm-1": 492, "symmetry": "B2", "relative_intensity": null, "raman_active": false, "kinetic_energy": "O 99%", "motion": "stretches Pd–O"}, {"frequency_cm-1": 520, "symmetry": "E2", "relative_intensity": null, "raman_active": true, "kinetic_energy": "O 100%", "motion": "stretches Pd–O"}, {"frequency_cm-1": 522, "symmetry": "E2", "relative_intensity": null, "raman_active": true, "kinetic_energy": "O 98%", "motion": "stretches Pd–O"}, {"frequency_cm-1": 525, "symmetry": "E1 (⊥ c)", "relative_intensity": 0, "raman_active": true, "kinetic_energy": "O 98%", "motion": "stretches Pd–O"}, {"frequency_cm-1": 558, "symmetry": "E1 (⊥ c)", "relative_intensity": 50, "raman_active": true, "kinetic_energy": "O 79%, Pd 21%", "motion": "stretches Pd–O"}, {"frequency_cm-1": 562, "symmetry": "A2", "relative_intensity": null, "raman_active": false, "kinetic_energy": "O 79%, Pd 21%", "motion": "stretches Pd–O"}, {"frequency_cm-1": 564, "symmetry": "B2", "relative_intensity": null, "raman_active": false, "kinetic_energy": "O 80%, Pd 20%", "motion": "stretches Pd–O"}, {"frequency_cm-1": 591, "symmetry": "B2", "relative_intensity": null, "raman_active": false, "kinetic_energy": "O 83%, Pd 17%", "motion": "stretches Pd–O"}, {"frequency_cm-1": 595, "symmetry": "E1 (⊥ c)", "relative_intensity": 0, "raman_active": true, "kinetic_energy": "O 82%, Pd 17%", "motion": "stretches Pd–O"}, {"frequency_cm-1": 596, "symmetry": "E2", "relative_intensity": null, "raman_active": true, "kinetic_energy": "O 82%, Pd 17%", "motion": "stretches Pd–O"}, {"frequency_cm-1": 597, "symmetry": "B1", "relative_intensity": null, "raman_active": false, "kinetic_energy": "O 100%", "motion": "stretches Pd–O"}, {"frequency_cm-1": 598, "symmetry": "A1 (∥ c)", "relative_intensity": 0, "raman_active": true, "kinetic_energy": "O 100%", "motion": "stretches Pd–O"}, {"frequency_cm-1": 602, "symmetry": "A1 (∥ c)", "relative_intensity": 0, "raman_active": true, "kinetic_energy": "O 100%", "motion": "stretches Pd–O"}]}, "structure": {"cell": {"a": 9.858, "c": 5.367}, "sites": [["Ba", "6c", 0.3343, 0, 0], ["Pd", "2a", 0, 0, 0.1353], ["Pd", "4b", "1/3", "2/3", 0.3542], ["O", "6c", 0.1528, 0, 0.3833], ["O", "12d", 0.1809, 0.5138, 0.6063]], "relaxed_in": "r²SCAN", "starting_structure": "a guess, made by putting other elements into another crystal's structure, and relaxing or resizing it with learned potentials"}, "ground_state": {"method": "r²SCAN", "program": "dft", "energy_above_hull_meV_per_atom": 0, "magnetic_order": "none"}, "notes_on_the_results": {"notes": ["The Born charges, as means over directions and each element's atoms, are 2.94 for Ba, 2.84 for Pd and −1.92 for O. A line's dipole needn't follow from the mean Born charges, since their principal values run from 1.43 to 5.63 for Pd and from −2.78 to −1.00 for O."]}, "run_times": {"this_property": ["r²SCAN DFPT Γ-point phonons, permittivity and Born charges with their ground state (30 atoms, 45 k-points, further k-points of its own for the field's response): 4.1 min on 16 vCPUs (Intel Xeon)."]}}